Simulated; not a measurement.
{"formula": "Ba2PN3", "space_group": "P-1", "property": "band gap", "method": {"name": "HSE06, without phonons or spin–orbit coupling, but for the values that name the coupling", "program": "dft", "known_error": "In our tests on 150 semiconductors to which it gave 1 to 4 eV, HSE06 missed the measured gap by 0.3 eV on average, and was up to about 1 eV too narrow in ionic ones."}, "notes": ["Coordinates of k are in the reciprocal axes of the conventional cell."], "values": {"band_gap_eV": 2.91, "gap_type": "indirect", "valence_top_at": "Γ", "conduction_bottom_at": "zone-boundary point k = (0, 0.5, 0.5)", "least_direct_gap_eV": 3.04, "least_direct_gap_at": "zone-boundary point k = (0, 0.5, 0.5)", "band_gap_with_spin_orbit_eV": 2.91}, "structure": {"cell": {"a": 5.942, "b": 6.208, "c": 6.973, "alpha": 72.72, "beta": 66.41, "gamma": 62.31}, "sites": [["Ba", "2i", 0.0752, 0.1921, 0.1602], ["Ba", "2i", 0.3289, 0.5605, 0.3028], ["P", "2i", 0.3744, 0.0552, 0.6797], ["N", "2i", 0.1817, 0.3365, 0.7266], ["N", "2i", 0.3166, 0.9616, 0.4979], ["N", "2i", 0.3914, 0.8489, 0.887]], "relaxed_in": "r²SCAN", "starting_structure": "a guess, made by putting other elements into another crystal's structure, and relaxing or resizing it with learned potentials"}, "ground_state": {"method": "r²SCAN", "program": "dft", "energy_above_hull_meV_per_atom": 0, "band_gap_eV": 2.23, "magnetic_order": "none"}, "notes_on_the_results": {"notes": ["Spin–orbit coupling doesn't change the gap in r²SCAN on this structure, and so is taken not to change HSE06's."]}, "run_times": {"this_property": ["HSE06 single point with band energies (12 atoms, 48 k-points, bands at 5 k-points): 20 s on 16 vCPUs (AMD EPYC).", "r²SCAN+SOC single point with band energies (12 atoms, 48 k-points, with a search for the band edges over many further k-points): 11 s on 16 vCPUs (Intel Xeon).", "Together these used 8.3 vCPU-minutes.", "Of these, the runs added for a study of the band edges with spin–orbit coupling (methods run: r²SCAN+SOC) used 2.9 vCPU-minutes.", "A calculation may also rest on runs that weren't added for it."]}}